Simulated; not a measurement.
{"material": "P6/mmm AlB₂(10-11) on Fddd Sc₂Te₃(001)", "family": "metals on semiconductors and insulators", "design": {"substrate": "Sc2Te3", "film": "AlB2", "fit": 1}, "method": "One abrupt interface between two stoichiometric slabs in vacuum, at 0 K, with the film strained to the substrate. Indices are on the axes of each space group's standard setting. Each crystal was relaxed beforehand in r²SCAN+rVV10 in VASP. The learned potential PET-MAD ranked its faces and endings, and with D3 chose the arrangement, and but for magnetic metals and some other magnets set the film's thinning and inner displacements and each slab's far face, which DFT holds as they are. r²SCAN+rVV10 in our DFT code (PAW, 480 eV, dipole correction) relaxed up to 6 Å on each side of the interface, and the same atoms of each slab alone, for up to three pairs of endings. The values are those of the pair with the highest work of separation less the cost of its two cuts, which is the potential's less what the bare slabs gain in DFT. Band edges are those of the unstrained bulk crystals in HSE06, plus any spin–orbit shift from r²SCAN in VASP, lined up by the atoms' potentials in each slab's middle, and followed to the interface along any field there.", "check_against_measurements": {"summary": "The barriers were compared with published measurements on 249 pairs, whatever face was measured and with a pair's two barriers related by its measured gap, and were 0.45 eV off for electrons and 0.53 for holes (root mean square), with the largest misses on wide gaps. Their differences between two substrates under one metal beat predicting none, though for electrons only narrowly without the gaps of over 5 eV, but those between two metals on one substrate didn't: they were 0.44 eV off against 0.38, though 70% of those measured at 0.2 eV or more had the right sign. The works were compared with those of 62 pairs, mostly from liquid drops on ceramics or glass and then raised by 28% (the median by which the solid metals' calculated surface energies exceed their liquids' measured surface tensions), and were 0.76 J/m² too high on average, most of all on nitrides, SiC and diamond, and their differences were worse than predicting none (1.04 against 0.54 J/m²). The dipole is unchecked. Where two metals' barriers were calculated to differ by 0.65 eV or more, the measured difference was typically a third of that, so a ranking of metals is the calculation's, and may not hold in real contacts. The 25 electron barriers that were calculated at 0.6 eV or less, with 1.5 eV or more for holes, were 0.5 eV too low on average. About a fifth of the library was added after this comparison: most of its magnets, ordered alloys and semimetals, every crystal of over 24 atoms, and those with Pr, Nd or a noble gas. Eleven electron barriers with those metals, seven of them Cr's, were then 0.77 eV off, or 0.43 without Cr on BN, which was 2.2 eV too low. Three more were stopped unfinished.", "properties": {"electron barrier": {"bar": "missed, with an error in a change of substrate of 0.63 eV, against a bar of 0.40 and 1.31 for predicting no change", "least_change_taken_as_resolved": "0.65 eV"}, "hole barrier": {"bar": "missed, with an error in a change of substrate of 0.80 eV, against a bar of 0.40 and 1.71 for predicting no change", "least_change_taken_as_resolved": "0.8 eV"}}, "failed": {"a barrier's change between two metals on one substrate": "an error of 0.44 eV, against a bar of 0.40 and 0.38 for predicting no change", "work of separation": "an error in a change of 1.04 J/m², against a bar of 0.45 and 0.54 for predicting no change"}}, "known_limit": "Against measurements of liquid metals on crystals with a gap, this method's works of separation did worse than predicting no change. They are those of ideal, clean faces, and can be many times the measured ones, above all on diamond, SiC and nitrides.", "warnings": ["Nothing tests how far the two crystals would react in time, or whether this interface could be grown. Other faces, endings or oxygen contents can give very different values."], "caution": "Some of these results are doubtful; see the notes after them.", "substrate": {"formula": "Sc2Te3", "space_group": "Fddd", "lattice_lengths_A": [8.261, 11.688, 24.725], "face": "(001)", "cells_in_the_ending": 1, "outer_planes_before_relaxing": "ScTe₂, Sc₂Te₂ at 2.1 Å", "on_the_relaxed_bare_face": "each element's outermost atom lies at a depth of 0.0 Å for Te and 0.5 Å for Sc", "hse06_gap_eV": 0.33, "r2scan_rvv10_gap_without_spin_orbit_coupling_eV": 0.25, "spin_orbit_coupling_included": true, "bare_ionisation_energy_eV": 4.74, "bare_electron_affinity_eV": 4.41}, "film": {"formula": "AlB2", "space_group": "P6/mmm", "lattice_lengths_A": [2.988, 2.988, 3.265], "face": "(10-11)", "cells_in_the_ending": 1, "outer_planes_before_relaxing": "B, Al at 0.3 Å, B at 0.7 Å, B at 2.0 Å", "on_the_relaxed_bare_face": "each element's outermost atom lies at a depth of 0.0 Å for B and 0.0 Å for Al", "note": "The lattice lengths are the unstrained crystal's, and the bare levels the strained film's.", "bare_work_function_eV": 4.43}, "fit": "8 cells of AlB₂(10-11) on 2 of Sc₂Te₃(001), with [10-1-2] along [100], in 96.6 Å² and 224 atoms; the film is strained by −0.9% and −2.2% in the plane and +1.1% along its normal", "values": {"electron_barrier_eV": 0.11, "hole_barrier_eV": 0.22, "work_of_separation_J_per_m2": 0.48, "shortest_distance_across_A": 2.39, "interface_dipole_eV": -0.09}, "standard_errors": {"electron_barrier_eV": 0.2, "hole_barrier_eV": 0.2, "interface_dipole_eV": 0.2}, "definitions": {"electron_barrier_eV": "The substrate's conduction edge less the Fermi level.", "hole_barrier_eV": "The Fermi level less the substrate's valence edge.", "work_of_separation_J_per_m2": "The energy to part the interface into two relaxed slabs, with the film still strained.", "shortest_distance_across_A": "The shortest distance between an atom of the substrate and one of the film.", "interface_dipole_eV": "How far joining raises the film's levels against the substrate's, from where a common vacuum level puts them.", "standard_errors": "Rough allowances for tied endings, a field in a slab, charge in r²SCAN's bands or a semimetal's gap on the k-mesh. They aren't statistical, and leave out the method's own error."}, "search": ["the learned potential PET-MAD, with D3's dispersion, relaxed 32 placings, and has a work of separation of 1.01 J/m² for this one", "Sc₂Te₃ ends, before relaxing and in one cell of its face, in ScTe₂, Sc₂Te₂ at 2.1 Å", "AlB₂ ends, before relaxing and in one cell of its face, in B, Al at 0.3 Å, B at 0.7 Å, B at 2.0 Å"], "other_endings": [], "bonding": "shortest distance across 2.39 Å (B–Te, the film's atom first); contacts within 1.17 times their covalent radii and 0.7 Å of both atoms' shortest: B–Te 2.1 per nm² at 2.39 Å, B–Sc 3.1 per nm² at 2.52–2.69 Å, Al–Te 6.2 per nm² at 2.78–3.00 Å, Al–Sc 1.0 per nm² at 2.82 Å", "structure": {"cell_A": [[-4.768, 6.746, 0.0], [-9.545, -6.746, 0.0], [0.0, 0.0, 50.4]], "symbols": "Te Te Sc Sc Te Te Sc Sc Te Te Te Te Sc Sc Te Te Sc Sc Te Te Te Te Sc Sc Te Te Sc Sc Te Te Te Te Sc Sc Te Te Sc Sc Te Te Te Te Sc Sc Te Te Sc Sc Te Te Te Te Sc Sc Te Te Sc Sc Te Te Te Te Sc Sc Te Te Sc Sc Te Te Te Te Sc Sc Te Te Sc Sc Te Te B Al B B Al B B Al B B Al B B Al B B Al B B Al B B Al B B Al B B Al B B Al B B Al B B Al B B Al B B Al B B Al B B Al B B Al B B Al B B Al B B Al B B Al B B Al B B Al B B Al B B Al B B Al B B Al B B Al B B Al B B Al B B Al B B Al B B Al B B Al B B Al B B Al B B Al B B Al B B Al B B Al B B Al B B Al B B Al B B Al B B Al B B Al B B Al B", "substrate_atoms": 80, "positions_from_the_learned_potential_A": [[-9.68, -1.78, 7.38], [-4.63, 1.78, 7.38], [-11.93, -3.37, 7.93], [-3.58, 0.0, 9.42], [-1.13, 1.58, 9.63], [-13.18, -1.58, 9.63], [-5.96, 3.37, 9.42], [-11.93, -3.37, 11.62], [-4.76, 1.71, 11.55], [-9.55, -1.71, 11.55], [-13.12, -1.69, 13.63], [-1.19, 1.69, 13.63], [-5.96, 3.37, 13.65], [-2.38, 3.37, 15.67], [-9.56, -1.66, 15.68], [-4.75, 1.66, 15.68], [-4.77, 6.75, 15.69], [-5.96, 3.37, 17.71], [-1.19, 1.69, 17.74], [-13.12, -1.69, 17.74], [-4.77, 1.69, 19.81], [-9.54, -1.69, 19.81], [-7.16, 0.0, 19.84], [-8.35, -3.37, 21.85], [-3.56, 5.03, 21.86], [-10.75, -5.03, 21.86], [-10.73, -0.0, 21.87], [-0.0, -0.0, 23.89], [-9.54, -1.69, 23.92], [-4.77, 1.69, 23.92], [-10.75, -5.02, 25.94], [-13.09, -1.72, 25.92], [-10.74, -0.01, 26.03], [-9.51, -6.71, 27.89], [-4.75, 1.66, 28.08], [-9.43, -1.86, 28.0], [-11.94, -3.33, 27.97], [-3.48, -0.15, 29.91], [-3.66, 5.07, 29.84], [-1.16, 1.62, 30.2], [-2.52, -1.78, 7.38], [-11.78, 1.78, 7.38], [-4.77, -3.37, 7.93], [-10.74, 0.0, 9.42], [-8.29, 1.58, 9.63], [-6.03, -1.58, 9.63], [-8.35, -3.37, 9.42], [-4.77, -3.37, 11.62], [-7.15, -5.04, 11.55], [-7.16, 5.04, 11.55], [-5.96, -1.69, 13.63], [-8.35, 1.69, 13.63], [-8.35, -3.37, 13.65], [-4.77, -3.37, 15.67], [-2.4, -1.66, 15.68], [-11.91, 1.66, 15.68], [-7.16, -0.0, 15.69], [-8.35, -3.37, 17.71], [-8.35, 1.69, 17.74], [-5.96, -1.69, 17.74], [-7.16, -5.06, 19.81], [-7.15, 5.06, 19.81], [-0.0, -0.0, 19.84], [-5.96, 3.37, 21.85], [-5.95, -1.71, 21.86], [-8.37, 1.71, 21.86], [-3.58, -0.0, 21.87], [-7.16, 0.0, 23.89], [-2.39, -1.69, 23.92], [-11.93, 1.69, 23.92], [-8.36, 1.68, 25.93], [-5.98, -1.69, 25.96], [-3.58, -0.0, 25.96], [-7.2, 0.02, 27.96], [-11.81, 1.51, 28.31], [-7.1, 4.96, 27.93], [-4.84, -3.4, 27.9], [-10.4, -0.49, 30.36], [-5.93, -1.73, 30.2], [-8.36, 1.77, 29.84], [-0.36, 0.49, 43.02], [-5.36, 5.03, 42.9], [-1.9, 0.14, 42.49], [-2.52, 1.02, 41.11], [-0.31, 0.42, 40.78], [-5.22, 4.84, 40.45], [-5.85, 5.73, 39.11], [-2.43, 0.89, 38.76], [-0.2, 0.26, 38.42], [-0.81, 1.13, 37.06], [-5.74, 5.57, 36.71], [-2.31, 0.73, 36.39], [-4.14, 5.83, 35.03], [-0.72, 1.0, 34.67], [-5.65, 5.46, 34.35], [-1.48, -0.45, 32.93], [-3.99, 5.62, 32.53], [-10.11, -5.94, 32.33], [-2.75, -1.2, 43.02], [-7.75, 3.35, 42.9], [-4.29, -1.55, 42.49], [-4.91, -0.67, 41.11], [-2.7, -1.27, 40.78], [-7.61, 3.15, 40.45], [-8.24, 4.04, 39.11], [-4.82, -0.8, 38.76], [-2.59, -1.42, 38.42], [-3.2, -0.55, 37.06], [-8.13, 3.89, 36.71], [-4.7, -0.96, 36.39], [-6.53, 4.16, 35.01], [-3.1, -0.69, 34.63], [-8.05, 3.77, 34.35], [-3.87, -2.14, 32.93], [-6.39, 3.97, 32.6], [-3.01, -0.82, 32.29], [-3.94, 3.02, 43.02], [-4.17, 0.82, 42.9], [-5.48, 2.67, 42.49], [-6.1, 3.55, 41.11], [-3.89, 2.95, 40.78], [-4.03, 0.62, 40.45], [-4.66, 1.51, 39.11], [-6.01, 3.42, 38.76], [-3.78, 2.79, 38.42], [-4.39, 3.66, 37.06], [-4.54, 1.34, 36.72], [-5.9, 3.26, 36.36], [-2.93, 1.6, 35.04], [-4.27, 3.51, 34.71], [-4.42, 1.18, 34.36], [-5.05, 2.07, 33.0], [-2.86, 1.44, 32.61], [-4.21, 3.4, 32.5], [-5.13, -2.89, 43.02], [-10.14, 1.66, 42.9], [-6.67, -3.24, 42.49], [-7.29, -2.36, 41.11], [-5.08, -2.96, 40.78], [-9.99, 1.46, 40.45], [-10.62, 2.36, 39.11], [-7.2, -2.48, 38.76], [-4.97, -3.11, 38.42], [-5.58, -2.24, 37.06], [-10.51, 2.2, 36.72], [-7.09, -2.65, 36.39], [-8.9, 2.47, 35.03], [-5.49, -2.37, 34.67], [-10.41, 2.09, 34.36], [-6.28, -3.8, 32.97], [-8.75, 2.26, 32.52], [-5.36, -2.58, 32.33], [-6.32, 1.33, 43.02], [-6.56, -0.87, 42.9], [-7.87, 0.98, 42.49], [-8.48, 1.86, 41.11], [-6.27, 1.26, 40.78], [-6.42, -1.06, 40.45], [-7.05, -0.17, 39.11], [-8.39, 1.73, 38.76], [-6.16, 1.11, 38.42], [-6.78, 1.98, 37.06], [-6.93, -0.34, 36.73], [-8.28, 1.57, 36.37], [-5.32, -0.09, 35.04], [-6.67, 1.81, 34.71], [-6.83, -0.49, 34.37], [-7.44, 0.37, 32.97], [-5.19, -0.21, 32.62], [-6.59, 1.72, 32.5], [-7.52, -4.57, 43.02], [-12.52, -0.03, 42.9], [-9.06, -4.92, 42.49], [-9.68, -4.04, 41.11], [-7.47, -4.64, 40.78], [-12.38, -0.22, 40.45], [-13.01, 0.67, 39.11], [-9.59, -4.17, 38.76], [-7.36, -4.8, 38.42], [-7.97, -3.93, 37.06], [-12.9, 0.51, 36.72], [-9.47, -4.33, 36.39], [-11.3, 0.79, 35.03], [-7.88, -4.06, 34.71], [-12.82, 0.39, 34.36], [-8.66, -5.48, 32.97], [-11.21, 0.66, 32.73], [-7.83, -4.12, 32.46], [-8.71, -0.36, 43.02], [-8.95, -2.56, 42.9], [-10.25, -0.71, 42.49], [-10.87, 0.17, 41.11], [-8.66, -0.43, 40.78], [-8.8, -2.75, 40.45], [-9.43, -1.86, 39.11], [-10.78, 0.05, 38.76], [-8.55, -0.58, 38.42], [-9.16, 0.29, 37.06], [-9.32, -2.02, 36.74], [-10.67, -0.11, 36.37], [-7.71, -1.75, 35.07], [-9.05, 0.14, 34.69], [-9.21, -2.18, 34.4], [-9.82, -1.31, 33.04], [-7.68, -1.93, 32.58], [-9.0, 0.01, 32.44], [-11.1, -2.04, 43.02], [-1.79, 2.5, 42.9], [-3.09, 4.35, 42.49], [-3.71, 5.23, 41.11], [-11.05, -2.11, 40.78], [-1.64, 2.31, 40.45], [-2.27, 3.2, 39.11], [-3.62, 5.11, 38.76], [-10.94, -2.27, 38.42], [-11.55, -1.4, 37.06], [-2.16, 3.04, 36.73], [-3.51, 4.95, 36.37], [-10.1, -3.45, 35.07], [-11.45, -1.55, 34.69], [-11.59, -3.85, 34.37], [-2.66, 3.75, 32.97], [-9.96, -3.53, 32.58], [-11.33, -1.64, 32.44]], "relaxed_positions_A": [[-9.68, -1.78, 7.38], [-4.63, 1.78, 7.38], [-11.93, -3.37, 7.93], [-3.58, 0.0, 9.42], [-1.13, 1.58, 9.63], [-13.18, -1.58, 9.63], [-5.96, 3.37, 9.42], [-11.93, -3.37, 11.62], [-4.76, 1.71, 11.55], [-9.55, -1.71, 11.55], [-13.12, -1.69, 13.63], [-1.19, 1.69, 13.63], [-5.96, 3.37, 13.65], [-2.38, 3.37, 15.67], [-9.56, -1.66, 15.68], [-4.75, 1.66, 15.68], [-4.77, 6.75, 15.69], [-5.96, 3.37, 17.71], [-1.19, 1.69, 17.74], [-13.12, -1.69, 17.74], [-4.77, 1.69, 19.81], [-9.54, -1.69, 19.81], [-7.16, 0.0, 19.84], [-8.35, -3.37, 21.85], [-3.56, 5.03, 21.86], [-10.75, -5.03, 21.86], [-10.73, 0.0, 21.87], [0.0, 0.0, 23.89], [-9.54, -1.69, 23.92], [-4.77, 1.69, 23.92], [-10.75, -5.04, 25.94], [-13.08, -1.72, 25.9], [-10.73, -0.01, 26.01], [-9.49, -6.73, 27.89], [-4.73, 1.63, 28.13], [-9.44, -1.85, 28.03], [-11.92, -3.34, 27.96], [-3.47, -0.17, 29.96], [-3.59, 5.07, 29.79], [-1.18, 1.62, 30.25], [-2.52, -1.78, 7.38], [-11.78, 1.78, 7.38], [-4.77, -3.37, 7.93], [-10.74, 0.0, 9.42], [-8.29, 1.58, 9.63], [-6.03, -1.58, 9.63], [-8.35, -3.37, 9.42], [-4.77, -3.37, 11.62], [-7.15, -5.04, 11.55], [-7.16, 5.04, 11.55], [-5.96, -1.69, 13.63], [-8.35, 1.69, 13.63], [-8.35, -3.37, 13.65], [-4.77, -3.37, 15.67], [-2.4, -1.66, 15.68], [-11.91, 1.66, 15.68], [-7.16, 0.0, 15.69], [-8.35, -3.37, 17.71], [-8.35, 1.69, 17.74], [-5.96, -1.69, 17.74], [-7.16, -5.06, 19.81], [-7.15, 5.06, 19.81], [0.0, 0.0, 19.84], [-5.96, 3.37, 21.85], [-5.95, -1.71, 21.86], [-8.37, 1.71, 21.86], [-3.58, 0.0, 21.87], [-7.16, 0.0, 23.89], [-2.39, -1.69, 23.92], [-11.93, 1.69, 23.92], [-8.35, 1.67, 25.92], [-5.97, -1.7, 25.95], [-3.57, -0.01, 25.99], [-7.19, -0.0, 27.95], [-11.84, 1.57, 28.24], [-7.09, 4.95, 27.97], [-4.81, -3.41, 27.91], [-10.5, -0.34, 30.25], [-5.92, -1.73, 30.25], [-8.36, 1.7, 29.8], [-0.36, 0.49, 43.06], [-5.36, 5.03, 42.94], [-1.9, 0.14, 42.53], [-2.52, 1.02, 41.15], [-0.31, 0.42, 40.82], [-5.22, 4.84, 40.49], [-5.85, 5.73, 39.15], [-2.43, 0.89, 38.8], [-0.2, 0.26, 38.46], [-0.81, 1.13, 37.1], [-5.75, 5.59, 36.77], [-2.32, 0.75, 36.43], [-4.15, 5.85, 35.09], [-0.72, 1.01, 34.73], [-5.67, 5.48, 34.41], [-1.52, -0.41, 33.02], [-4.05, 5.63, 32.48], [-10.1, -5.96, 32.4], [-2.74, -1.2, 43.06], [-7.75, 3.35, 42.94], [-4.29, -1.55, 42.53], [-4.9, -0.67, 41.15], [-2.69, -1.27, 40.82], [-7.6, 3.15, 40.49], [-8.23, 4.04, 39.15], [-4.81, -0.8, 38.8], [-2.58, -1.42, 38.46], [-3.2, -0.55, 37.1], [-8.13, 3.9, 36.77], [-4.72, -0.95, 36.43], [-6.55, 4.19, 35.1], [-3.1, -0.68, 34.71], [-8.06, 3.79, 34.41], [-3.89, -2.09, 33.02], [-6.41, 3.99, 32.56], [-3.04, -0.77, 32.37], [-3.94, 3.02, 43.06], [-4.17, 0.82, 42.94], [-5.48, 2.67, 42.53], [-6.09, 3.55, 41.15], [-3.88, 2.95, 40.82], [-4.03, 0.62, 40.49], [-4.66, 1.51, 39.15], [-6.01, 3.42, 38.8], [-3.77, 2.79, 38.46], [-4.39, 3.66, 37.1], [-4.55, 1.36, 36.78], [-5.91, 3.29, 36.42], [-2.93, 1.62, 35.1], [-4.29, 3.53, 34.77], [-4.45, 1.22, 34.45], [-5.09, 2.13, 33.13], [-2.91, 1.5, 32.69], [-4.27, 3.45, 32.54], [-5.13, -2.89, 43.06], [-10.13, 1.66, 42.94], [-6.67, -3.24, 42.53], [-7.29, -2.36, 41.15], [-5.08, -2.96, 40.82], [-9.99, 1.47, 40.49], [-10.62, 2.36, 39.15], [-7.2, -2.48, 38.8], [-4.97, -3.11, 38.46], [-5.58, -2.24, 37.1], [-10.51, 2.22, 36.77], [-7.09, -2.63, 36.43], [-8.92, 2.48, 35.09], [-5.49, -2.37, 34.73], [-10.43, 2.1, 34.42], [-6.31, -3.77, 33.04], [-8.74, 2.31, 32.48], [-5.34, -2.6, 32.4], [-6.32, 1.33, 43.06], [-6.56, -0.87, 42.94], [-7.86, 0.98, 42.53], [-8.48, 1.86, 41.15], [-6.27, 1.26, 40.82], [-6.41, -1.06, 40.49], [-7.04, -0.17, 39.15], [-8.39, 1.73, 38.8], [-6.16, 1.11, 38.46], [-6.77, 1.98, 37.1], [-6.94, -0.33, 36.77], [-8.29, 1.59, 36.42], [-5.33, -0.08, 35.1], [-6.68, 1.85, 34.77], [-6.84, -0.47, 34.4], [-7.48, 0.45, 33.02], [-5.22, -0.14, 32.69], [-6.61, 1.79, 32.54], [-7.52, -4.57, 43.06], [-12.52, -0.02, 42.94], [-9.06, -4.92, 42.53], [-9.68, -4.04, 41.15], [-7.47, -4.64, 40.82], [-12.38, -0.22, 40.49], [-13.01, 0.67, 39.15], [-9.59, -4.17, 38.8], [-7.36, -4.79, 38.46], [-7.97, -3.93, 37.1], [-12.91, 0.52, 36.77], [-9.48, -4.32, 36.43], [-11.32, 0.82, 35.12], [-7.89, -4.04, 34.76], [-12.83, 0.4, 34.42], [-8.67, -5.44, 33.04], [-11.22, 0.68, 32.78], [-7.85, -4.1, 32.49], [-8.71, -0.36, 43.06], [-8.94, -2.55, 42.94], [-10.25, -0.71, 42.53], [-10.87, 0.17, 41.15], [-8.66, -0.43, 40.82], [-8.8, -2.75, 40.49], [-9.43, -1.86, 39.15], [-10.78, 0.05, 38.8], [-8.55, -0.58, 38.46], [-9.16, 0.29, 37.1], [-9.33, -2.0, 36.77], [-10.69, -0.08, 36.44], [-7.71, -1.75, 35.1], [-9.07, 0.17, 34.74], [-9.24, -2.13, 34.45], [-9.89, -1.21, 33.14], [-7.71, -1.89, 32.64], [-9.05, 0.07, 32.47], [-11.09, -2.04, 43.06], [-1.78, 2.5, 42.94], [-3.09, 4.35, 42.53], [-3.71, 5.23, 41.15], [-11.04, -2.11, 40.82], [-1.64, 2.31, 40.49], [-2.27, 3.2, 39.15], [-3.62, 5.11, 38.8], [-10.93, -2.26, 38.46], [-11.55, -1.4, 37.1], [-2.16, 3.05, 36.77], [-3.52, 4.96, 36.42], [-10.11, -3.44, 35.1], [-11.47, -1.52, 34.74], [-11.6, -3.83, 34.4], [-2.71, 3.82, 33.02], [-9.97, -3.49, 32.64], [-11.38, -1.57, 32.47]], "largest_force_eV_per_A": 0.027}, "notes_on_the_results": {"warnings": ["r²SCAN all but closes Sc₂Te₃'s gap, so its edges are less sure.", "The Fermi level has reached r²SCAN's own conduction band, whose carriers hold it back, so the barriers are less sure. The edges are read just behind the relaxed atoms."]}, "run_times": ["structure search with the learned potential PET-MAD and D3 (224 atoms): 374 s on 16 vCPUs (AMD EPYC).", "r²SCAN+rVV10 potentials and edges of a bulk crystal in our DFT code (20 atoms): 26 s on 16 vCPUs (Intel Xeon).", "HSE06 band edges of a bulk crystal in our DFT code (20 atoms): 36 s on 60 vCPUs (AMD EPYC).", "r²SCAN+rVV10 relaxation of a slab in our DFT code, 3 runs (80 to 224 atoms): 76 to 1,917 s each on 16 vCPUs (AMD EPYC, Intel Xeon).", "r²SCAN+rVV10 single point of a slab in our DFT code, 3 runs (80 to 224 atoms): 78 to 671 s each on 16 vCPUs (AMD EPYC)."]}